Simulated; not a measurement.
{"stack": "amorphous La₂O₃ on amorphous HfO₂", "model": "The clean cell has 210 atoms and is 11.0 × 11.0 Å in the plane. It repeats 13 Å of amorphous La₂O₃ and 12 Å of amorphous HfO₂, with no vacuum. The periodic stack has 13 Å of amorphous La₂O₃ and 12 Å of amorphous HfO₂, with two abrupt interfaces and no hydrogen. Both glasses were melted and quenched together, with walls to keep their cations from mixing, on the learned potential NEP89, and then annealed on the learned potential PET-MAD, while a restraint kept the layers from polarising along the normal. This one was chosen from 8 that r²SCAN relaxed, by their energies, gaps, built-in fields and odd coordinations. r²SCAN aged it by keeping whichever of 280 local disturbances lowered it, and relaxed its atoms and its period at a fixed area. It is one model of many possible local structures.", "method": "Plane-wave PAW DFT, with waves that fade out about a cutoff of 510 eV and end at 561, the one k-point (¼, ¼, ¼) and 0.01 eV of Gaussian smearing. The meta-GGA r²SCAN and the screened hybrid HSE06 each relaxed all the atoms, at a fixed lattice. A layer's band edges are calculated apart, in the same functional on a k-mesh, and lined up by the potential at its inner atoms. They are the bulk material's, and lack a thin layer's confinement, though a monolayer's are those of the lone sheet. A crystal's have r²SCAN's shift from spin–orbit coupling, which nothing else has, and a glass's lie in the tails of its bands. The edges of amorphous La₂O₃ are the mean highest filled and lowest empty levels of 6 bulk cells of about 100 atoms. They lie in its bands' tails, lack spin–orbit coupling, and in HSE06 scatter by 0.02 and 0.10 eV. Learned potentials quenched those cells, which were picked from more for a low energy and a wide gap, and DFT relaxed them. The edges of amorphous HfO₂ are the mean highest filled and lowest empty levels of 6 bulk cells of about 110 atoms. They lie in its bands' tails, lack spin–orbit coupling, and in HSE06 scatter by 0.10 and 0.05 eV. Learned potentials quenched those cells, which were picked from more for a low energy and a wide gap, and DFT relaxed them.", "known_errors": "Against 36 measured valence offsets at insulators, HSE06 was 0.73 eV off on average (36% of their size), mostly too low. That missed our marks, but beat predicting no change between like cases. Against 21 measured barriers for electrons, counted from either edge of the channel, HSE06 was 0.62 eV off on average (19% of their size). That missed our marks, but beat predicting no change between like cases. Laboratories differ by over 1 eV on several of these pairs, and many samples have an interlayer that these stacks lack. So small an interface with a glass has a dipole of its own: over the unstrained models of SiO₂ on Si(001), HSE06's barrier for holes runs from 3.4 to 4.1 eV, a range of 18%.", "band_offsets": [{"at": "interface 1, amorphous La₂O₃ under amorphous HfO₂", "from": "amorphous La₂O₃", "into": "amorphous HfO₂", "barrier for holes, eV": {"HSE06": 0.68, "HISS": 0.84, "TASK": 0.67, "r²SCAN": 0.57}, "barrier for electrons, eV": {"HSE06": 0.15, "HISS": 0.16, "TASK": -0.21, "r²SCAN": 0.15}}, {"at": "interface 2, amorphous La₂O₃ over amorphous HfO₂", "from": "amorphous La₂O₃", "into": "amorphous HfO₂", "barrier for holes, eV": {"HSE06": 0.74, "HISS": 0.89, "TASK": 0.74, "r²SCAN": 0.65}, "barrier for electrons, eV": {"HSE06": 0.09, "HISS": 0.11, "TASK": -0.28, "r²SCAN": 0.06}}], "layers": [{"material": "amorphous La₂O₃", "heights_angstrom": [0.0, 12.8], "bulk_gap_eV": {"HSE06": 4.72, "HISS": 5.35, "TASK": 4.85, "r²SCAN": 3.73}, "HSE06's slope of an electron's energy along z, eV/nm, by a fit that is drawn towards zero where the sites scatter": -0.06}, {"material": "amorphous HfO₂", "heights_angstrom": [12.8, 24.9], "bulk_gap_eV": {"HSE06": 5.55, "HISS": 6.36, "TASK": 5.32, "r²SCAN": 4.44}, "HSE06's slope of an electron's energy along z, eV/nm, by a fit that is drawn towards zero where the sites scatter": 0.01}], "this_cell's_own_gap_at_its_k_point_eV": {"HSE06": 5.04, "HISS": 5.7, "TASK": 4.73, "r²SCAN": 3.94}, "structure_in_HSE06": {"lattice_angstrom": [[11.0, 0.0, 0.0], [0.0, 11.0, 0.0], [0.0, 0.0, 24.86]], "symbols": ["La", "La", "La", "La", "La", "La", "La", "La", "La", "La", "La", "La", "La", "La", "La", "La", "La", "La", "La", "La", "La", "La", "La", "La", "La", "La", "La", "La", "La", "La", "La", "La", "La", "La", "La", "La", "O", "O", "O", "O", "O", "O", "O", "O", "O", "O", "O", "O", "O", "O", "O", "O", "O", "O", "O", "O", "O", "O", "O", "O", "O", "O", "O", "O", "O", "O", "O", "O", "O", "O", "O", "O", "O", "O", "O", "O", "O", "O", "O", "O", "O", "O", "O", "O", "O", "O", "O", "O", "O", "O", "Hf", "Hf", "Hf", "Hf", "Hf", "Hf", "Hf", "Hf", "Hf", "Hf", "Hf", "Hf", "Hf", "Hf", "Hf", "Hf", "Hf", "Hf", "Hf", "Hf", "Hf", "Hf", "Hf", "Hf", "Hf", "Hf", "Hf", "Hf", "Hf", "Hf", "Hf", "Hf", "Hf", "Hf", "Hf", "Hf", "Hf", "Hf", "Hf", "Hf", "O", "O", "O", "O", "O", "O", "O", "O", "O", "O", "O", "O", "O", "O", "O", "O", "O", "O", "O", "O", "O", "O", "O", "O", "O", "O", "O", "O", "O", "O", "O", "O", "O", "O", "O", "O", "O", "O", "O", "O", "O", "O", "O", "O", "O", "O", "O", "O", "O", "O", "O", "O", "O", "O", "O", "O", "O", "O", "O", "O", "O", "O", "O", "O", "O", "O", "O", "O", "O", "O", "O", "O", "O", "O", "O", "O", "O", "O", "O", "O"], "positions_angstrom": [[7.71, 7.7, 3.42], [6.57, 1.24, 7.4], [3.96, 6.65, 9.97], [3.92, 3.51, 8.28], [7.61, 4.36, 1.47], [4.04, 5.96, 2.84], [7.6, 1.26, 4.0], [9.89, 10.07, 5.68], [4.4, 1.94, 1.1], [0.65, 8.85, 8.53], [9.62, 6.56, 6.62], [1.98, 9.17, 0.11], [2.63, 6.39, 6.34], [6.6, 4.54, 5.24], [8.05, 9.0, 9.66], [1.32, 8.85, 11.76], [9.71, 1.02, 10.2], [5.69, 8.25, 6.53], [10.48, 1.43, 24.58], [0.55, 2.63, 6.9], [7.72, 4.8, 9.58], [8.66, 7.67, 13.1], [2.67, 10.44, 6.22], [7.59, 10.54, 0.9], [0.82, 7.95, 3.33], [6.11, 1.79, 11.3], [1.19, 4.68, 0.3], [0.58, 4.92, 9.89], [4.35, 9.98, 9.36], [2.13, 1.44, 10.69], [10.64, 4.26, 3.68], [3.14, 3.96, 12.74], [0.79, 0.78, 2.98], [3.5, 2.75, 4.54], [9.59, 3.25, 12.88], [4.57, 9.77, 3.22], [4.32, 5.84, 7.9], [3.05, 8.72, 7.84], [2.09, 10.33, 10.02], [4.45, 1.37, 9.58], [1.6, 5.86, 3.71], [9.85, 9.89, 14.12], [0.5, 2.37, 9.31], [3.87, 8.23, 5.02], [1.54, 8.12, 22.43], [2.89, 8.57, 2.06], [6.46, 3.52, 8.0], [3.38, 0.58, 24.13], [1.7, 7.1, 10.01], [9.52, 5.62, 1.71], [5.08, 10.47, 7.12], [3.28, 0.82, 3.14], [5.87, 3.63, 24.78], [8.85, 8.52, 1.45], [10.69, 2.89, 17.16], [5.92, 8.16, 9.09], [6.39, 5.72, 3.05], [0.08, 1.36, 12.2], [10.09, 4.38, 5.85], [7.42, 6.62, 24.46], [10.78, 7.14, 12.37], [8.34, 1.19, 12.13], [9.1, 2.19, 22.41], [9.13, 3.37, 10.56], [3.83, 1.68, 12.38], [6.59, 9.37, 4.51], [3.92, 8.59, 11.56], [8.44, 0.86, 6.18], [1.71, 4.53, 7.65], [9.53, 0.19, 3.45], [9.62, 5.94, 8.9], [3.16, 9.64, 21.16], [9.75, 7.86, 4.46], [2.87, 1.93, 6.74], [7.44, 0.27, 9.51], [4.29, 4.95, 5.02], [9.15, 8.81, 7.66], [0.32, 3.02, 1.5], [5.81, 2.28, 5.27], [7.86, 5.93, 11.76], [5.89, 4.09, 11.13], [4.45, 7.06, 15.47], [4.43, 6.16, 0.3], [6.12, 4.24, 22.31], [6.23, 7.19, 13.67], [0.6, 10.85, 7.16], [0.91, 4.67, 12.4], [10.31, 7.25, 15.03], [9.07, 5.86, 21.29], [0.58, 7.39, 0.87], [2.49, 2.01, 22.82], [8.02, 10.98, 13.61], [7.11, 3.66, 17.86], [9.67, 7.12, 0.35], [6.54, 7.12, 15.75], [1.23, 9.94, 21.48], [9.72, 8.95, 16.06], [2.44, 4.67, 20.83], [8.44, 1.85, 20.35], [5.27, 2.84, 20.79], [4.47, 10.79, 19.94], [6.83, 10.25, 17.04], [3.77, 1.52, 17.17], [1.44, 10.35, 17.56], [3.61, 7.64, 21.85], [9.27, 1.45, 16.65], [6.28, 2.46, 14.96], [1.11, 3.7, 15.95], [0.57, 2.63, 19.16], [7.36, 5.94, 22.51], [6.68, 8.62, 20.16], [5.0, 10.71, 23.13], [0.73, 6.17, 13.8], [0.39, 0.58, 14.11], [9.85, 10.01, 19.34], [6.36, 5.15, 12.82], [1.43, 6.59, 18.31], [10.11, 4.03, 22.27], [3.94, 9.1, 16.41], [4.51, 4.76, 23.62], [5.69, 7.74, 24.65], [7.27, 2.57, 23.5], [4.84, 6.25, 18.97], [4.11, 4.89, 16.11], [8.58, 9.56, 22.54], [8.89, 6.52, 19.19], [4.23, 7.71, 13.32], [3.85, 0.38, 13.99], [10.82, 7.02, 21.94], [9.41, 5.48, 16.15], [7.89, 5.85, 14.85], [4.46, 4.56, 19.84], [7.03, 3.42, 19.86], [7.65, 8.95, 15.45], [6.01, 0.77, 13.59], [7.57, 7.94, 21.81], [4.39, 9.45, 14.42], [1.12, 10.0, 4.47], [5.74, 9.95, 21.41], [5.12, 0.01, 16.5], [5.39, 6.68, 22.7], [0.93, 10.29, 19.58], [4.13, 1.05, 21.66], [3.34, 6.04, 17.64], [9.71, 8.08, 23.38], [4.79, 7.93, 20.1], [4.19, 1.98, 15.09], [4.62, 1.68, 19.14], [2.38, 5.02, 14.86], [8.48, 8.5, 19.25], [5.2, 4.37, 14.47], [8.04, 3.29, 16.06], [8.4, 4.39, 23.42], [4.11, 8.82, 23.66], [0.73, 10.85, 0.88], [4.42, 5.91, 12.32], [10.98, 0.01, 16.18], [2.02, 10.72, 13.22], [1.02, 2.58, 4.53], [10.84, 8.95, 17.74], [8.29, 2.18, 0.37], [8.82, 10.44, 17.43], [2.89, 3.43, 16.86], [6.7, 9.44, 23.84], [5.44, 3.03, 16.87], [2.88, 4.05, 10.36], [8.72, 7.21, 17.07], [6.04, 0.6, 2.27], [10.58, 4.57, 14.71], [0.65, 5.21, 21.51], [6.25, 10.3, 18.99], [10.12, 1.04, 19.15], [5.75, 8.44, 17.21], [1.85, 1.37, 18.05], [10.62, 5.74, 23.67], [9.94, 3.3, 20.31], [6.85, 6.52, 19.62], [2.22, 8.37, 17.19], [7.48, 0.76, 15.66], [1.1, 0.44, 22.69], [7.33, 6.66, 5.81], [0.64, 3.12, 23.37], [7.91, 1.82, 18.21], [5.91, 8.59, 1.57], [1.72, 2.61, 20.84], [10.35, 9.11, 21.26], [3.0, 5.84, 22.59], [3.08, 3.39, 24.38], [2.72, 6.64, 20.09], [7.19, 3.32, 13.36], [2.23, 7.47, 13.55], [10.86, 6.95, 19.65], [10.24, 9.64, 10.37], [9.57, 1.52, 14.54], [1.42, 4.51, 19.01], [5.92, 5.57, 17.19], [8.17, 3.49, 3.54], [3.48, 10.31, 18.27], [3.74, 3.5, 22.03], [7.65, 9.54, 12.32], [6.71, 1.68, 21.64], [9.08, 10.73, 23.98], [8.48, 10.75, 20.8], [0.69, 7.62, 6.53], [8.75, 4.9, 18.03], [1.32, 2.27, 14.61], [3.8, 3.77, 2.39], [0.41, 5.66, 16.89], [6.07, 0.98, 24.2], [2.72, 10.87, 15.91]]}, "run_times": ["r²SCAN relaxation (210 atoms): 86 s on 16 vCPUs (AMD EPYC).", "r²SCAN single point with a search for lower states in the DFT code (210 atoms): 409 s on 16 vCPUs (AMD EPYC).", "HSE06 relaxation (210 atoms): 26 s on one H200.", "HSE06 single point with a search for lower states in the DFT code (210 atoms): 53 s on one H200.", "HISS single point with a search for lower states in the DFT code (210 atoms): 81 s on one H200.", "TASK single point with a search for lower states in the DFT code (210 atoms): 364 s on 16 vCPUs (AMD EPYC)."]}